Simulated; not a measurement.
{"property": "local vibrational modes of a defect", "host": "wurtzite AlN", "formula": "AlN", "defect": "an interstitial N", "symbol": "N_i", "charge": "-3", "space_group_of_the_host": "P6_3mc", "series": ["Local modes of an interstitial atom in wurtzite AlN", "Local modes of N_i in wurtzite AlN, by charge", "Local modes of N_i(-3) across hosts"], "method": "Every value is calculated by DFT, and not measured, in the plane-wave PAW program VASP 6.6.1, and is in the meta-GGA r²SCAN unless it's under another method's name. The cell has 72 sites, on the lattice of r²SCAN in our DFT code, with one mean-value k-point, a cutoff of 500 eV and the PAW files Al and N_GW_new. Its charge has a uniform background, and its forces no correction for that. Each run began with a rough one in PBEsol, from neutral atoms, whose mismatch in charge can set off a BRMIX warning there. The form and spin that it starts from were the lowest at this charge in HSE06, in a search of many sites, shapes and spins in our DFT code, on an earlier build, in which this charge is stable for some Fermi levels. That leaves out states whose carrier spreads into the host's bands. Such a search misses a lower form in about 4% of cases. r²SCAN relaxed that start, and moved the light atom (N#1) by ±0.02 Å along three axes. The other force constants began as the perfect supercell's in r²SCAN, with guessed springs for new bonds. Those that a local mode needs were then calculated, by further moves along it, until at least 95% of it lay along calculated moves. That analysis is by our own code. To compare methods, the screened hybrid HSE06 and the GGAs PBEsol and RPBE were each set to relax the defect in that cell, and to move it there along the highest of those modes, up to three (only the highest of a degenerate set), allowing for a small change in their shape. All keep that one lattice. Each method's own would change its values. There is no dispersion term, spin–orbit coupling, temperature or zero-point expansion of the lattice.", "lab_check": "For modes of heavier atoms, r²SCAN passed a check against 45 measured lines in semiconductors, with none in an oxide. It found no mode for one. Its harmonic values of the rest were 2.0% off on average and 9% at worst, and its changes between defects in one host were 8% off, with the right sign in 269 of the 270 that were over 3%. HSE06 was about 2% off, and PBEsol and RPBE 3 to 4% too low. Over both H and heavier atoms, 45 isotope shifts were 4.6% off. Most of the measured lines were read in abstracts, reviews and tables, and no mode in a gap of the host's bands was among them.", "known_error": "In 95 defects in oxides, nitrides and other crystals with wide gaps, a cell of about twice this size changed local modes by 0.5% on average and 2.6% at most, but for one that relaxed otherwise. A 2×2×2 k-mesh changed those of about 120 defects by 0.2% on average and 3% at most. Harder PAW files at 950 eV changed 115 defects' modes by 0.5% on average and 7% at most. Moving every atom changed three defects' by at most 0.2%. A mode near a band's edge can count as local in one cell and not in another, and one can be missed if it's weakly localised, above all in a gap, or if it lies mostly on a displaced neighbour. Under 1,000 cm⁻¹ HSE06's values, which come from its forces, are now and then rough. ", "definitions": "A local mode here lies outside the perfect crystal's phonon bands (over 1% above their top, or in a gap and 2.5% clear of them), and has at least 30% of its kinetic energy on the light atoms and their neighbours. The defect's other atoms may have modes of their own, which are given apart, and only where they were calculated and lie over 2% above the bands. The point group is that of the atoms within about 3 Å of the defect, to 0.05 Å. Modes that it makes degenerate are given as one, at their mean, since the cell's shape and its k-points can split them, and can lower the point group too. Wavenumbers are harmonic unless they're called anharmonic, and are for each element's commonest isotope. Whether a mode shows in infrared absorption or Raman scattering isn't calculated. A light atom's force constants and own wavenumbers are with every other atom held, along its three principal axes, and aren't lines of a spectrum. Its quartiles are those of the wavenumbers among which its kinetic energy along that axis is shared once all atoms move. Inside the host's bands these are rough, since they rest mostly on the perfect crystal's force constants, and are no sharp lines. A small v is a vacancy.", "structure_in_r²SCAN": {"shape": "One N lies between the sites, with 5 Al at 1.78 to 2.05 Å. Of the host's other atoms, these have drawn together: N–Al from 3.08 to 1.89 Å. Of the host's other atoms, these have drawn apart: Al–N from 1.90 to 3.19 Å.", "point_group": "Cs", "atoms_Å": {"N#1": "0.000 0.000 0.000", "Al#2": "-1.006 0.585 -1.350", "Al#3": "0.356 1.358 1.396", "Al#4": "-1.005 -0.995 1.407", "Al#5": "0.361 -1.783 -0.879", "Al#6": "1.752 0.592 -0.889", "N#7": "-1.349 0.777 1.813", "N#8": "0.501 -2.188 1.024", "N#9": "2.141 0.657 1.011"}, "largest_force_left_eV/Å": 0.009}, "electrons_in_r²SCAN": {"net_spin_μB": 0, "least_gap_within_one_spin_at_the_k_point_eV": 3.76, "energies_of_other_net_spins_above_it_unrelaxed_eV": {"2 μB": 4.07}}, "top_of_the_host's_phonon_bands_in_r²SCAN": "898 cm⁻¹, from the force constants of a perfect cell of 160 sites. Those lack the long-range field of the longest longitudinal optical waves, which may lie higher, or in a gap. Without that field a gap among the optical bands can also close, and a mode in it then isn't listed.", "local_modes": [{"r²SCAN_wavenumber_cm⁻¹": 971, "degeneracy": 1, "lies": "8% above the host's phonon bands", "motion": "It mainly stretches Al#2–N#1.", "shares_of_its_kinetic_energy": {"N#1": 0.29, "N#9": 0.27, "N#8": 0.21, "Al#2": 0.06, "N#7": 0.04}, "moves_for_a_longest_of_1": {"N#1": "0.62 -0.32 0.71", "Al#2": "-0.20 0.11 -0.24", "Al#3": "0.08 0.05 -0.01", "Al#4": "-0.01 -0.09 -0.01", "N#7": "-0.31 0.18 0.08", "N#8": "0.03 0.82 -0.25", "N#9": "-0.79 -0.48 -0.28"}, "changes_of_bonds_with_those_moves": {"N#1–Al#2": 1.32, "N#1–Al#3": -0.36, "N#1–Al#4": -0.31, "N#1–Al#6": -0.11}, "direction_of_N#1's_move": "45° from the c axis", "isotopes_in_r²SCAN": [{"change": "¹⁵N in place of ¹⁴N at N#1", "wavenumber_cm⁻¹": 963, "shift_cm⁻¹": -8.6}], "by_method_cm⁻¹": {"r²SCAN": 971, "HSE06": 970, "PBEsol": 944, "RPBE": 953}, "methods'_range_as_%_of_their_mean": 2.8}], "modes_above_the_bands_on_the_defect's_other_atoms": [{"r²SCAN_wavenumber_cm⁻¹": 1056, "atom_with_the_largest_share": "N (72%), 2.4 Å from the nearest light atom, with Al at 1.74 Å, Al at 1.85 Å, Al at 1.85 Å and Al at 1.89 Å"}], "light_atoms_in_r²SCAN": [{"atom": "N#1", "neighbours_Å": {"Al#2": 1.782, "Al#3": 1.98, "Al#4": 1.995, "Al#5": 2.021, "Al#6": 2.052}, "principal_axes": [{"axis": "-0.40 0.19 -0.90", "force_constant_eV/Å²": 33.7, "own_wavenumber_cm⁻¹": 809, "quartiles_cm⁻¹": [650, 890, 970]}, {"axis": "-0.55 0.73 0.40", "force_constant_eV/Å²": 19.1, "own_wavenumber_cm⁻¹": 610, "quartiles_cm⁻¹": [490, 520, 730]}, {"axis": "0.74 0.65 -0.19", "force_constant_eV/Å²": 17.3, "own_wavenumber_cm⁻¹": 579, "quartiles_cm⁻¹": [490, 490, 660]}]}], "bonds_by_method_Å": {"N#1–Al#2": {"r²SCAN": 1.782, "HSE06": 1.782, "PBEsol": 1.792, "RPBE": 1.792}}, "host_crystal": {"primitive_cell_Å": ["3.1071 0.0000 0.0000", "-1.5536 2.6908 0.0000", "0.0000 0.0000 4.9789"], "supercell_matrices": {"72 sites": [[-3, -1, -1], [3, 1, -1], [0, -3, 1]]}}, "run_times": ["r²SCAN relaxation, force constants and local modes, in VASP, in the small cell (73 atoms): 2,428 s on 16 vCPUs (AMD EPYC).", "HSE06 relaxation and displacements, in VASP, in the small cell (73 atoms): 555 s on 16 vCPUs (Intel Xeon).", "PBEsol relaxation and displacements, in VASP, in the small cell (73 atoms): 149 s on 16 vCPUs (AMD EPYC).", "RPBE relaxation and displacements, in VASP, in the small cell (73 atoms): 245 s on 16 vCPUs (Intel Xeon).", "r²SCAN single point at another spin, in VASP, in the small cell (73 atoms): 79 s on 16 vCPUs (Intel Xeon)."]}